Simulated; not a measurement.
{"material": "P6₃/mmc MoS₂(0001) on F-43m GaP(110)", "family": "junctions of semiconductors and insulators", "design": {"substrate": "GaP", "film": "MoS2", "fit": 1}, "method": "One abrupt interface between two stoichiometric slabs in vacuum, at 0 K, with the film strained to the substrate. Indices are on the axes of each space group's standard setting. Each crystal was relaxed beforehand in r²SCAN+rVV10 in VASP. The learned potential PET-MAD ranked its faces and endings, and with D3 chose the arrangement, and but for magnetic metals and some other magnets set the film's thinning and inner displacements and each slab's far face, which DFT holds as they are. r²SCAN+rVV10 in our DFT code (PAW, 480 eV, dipole correction) relaxed up to 6 Å on each side of the interface, and the same atoms of each slab alone, for up to three pairs of endings. The values are those of the pair with the highest work of separation less the cost of its two cuts, which is the potential's less what the bare slabs gain in DFT. Band edges are those of the unstrained bulk crystals in HSE06, plus any spin–orbit shift from r²SCAN in VASP, lined up by the atoms' potentials in each slab's middle, and followed to the interface along any field there.", "check_against_measurements": {"summary": "The valence offsets were compared with published measurements on 103 pairs, whatever face was measured, and the conduction offsets on 40, many of them derived from measured gaps. They were 0.91 and 0.93 eV off (root mean square). Half of the valence offsets were within 0.38 eV, but 19 missed by over 1 eV, and the worst by 3.9 eV. Sorted afterwards, those with a face that is said to be made neutral by a partly filled plane, or with a warning of a field, did no better than predicting no change, and those with a gap of over 6 eV were about 1.2 eV off. The work and the dipole are unchecked. About a fifth of the library was added after this comparison: most of its magnets, ordered alloys and semimetals, every crystal of over 24 atoms, and those with Pr, Nd or a noble gas.", "properties": {"valence offset": {"bar": "missed, with a mean error in a change of 0.92 eV, against a bar of 0.35 and 1.76 for predicting no change", "least_change_taken_as_resolved": "0.95 eV"}, "conduction offset": {"bar": "missed, with a mean error in a change of 0.70 eV, against a bar of 0.35 and 1.42 for predicting no change", "least_change_taken_as_resolved": "0.95 eV"}}}, "known_limit": "Our DFT code often warns that a k-mesh, which is shifted off Γ, lacks the crystal's symmetry. For 107 bulk crystals with that warning, the HSE06 gaps were within 0.1 eV of VASP's. Its effect on the slabs is untested.", "warnings": ["Nothing tests how far the two crystals would react in time, or whether this interface could be grown. Other faces, endings or oxygen contents can give very different values."], "substrate": {"formula": "GaP", "space_group": "F-43m", "lattice_lengths_A": [5.434, 5.434, 5.434], "face": "(110)", "cells_in_the_ending": 1, "outer_planes_before_relaxing": "GaP, GaP at 1.9 Å", "on_the_relaxed_bare_face": "each element's outermost atom lies at a depth of 0.0 Å for P and 0.6 Å for Ga", "hse06_gap_eV": 2.21, "r2scan_rvv10_gap_without_spin_orbit_coupling_eV": 1.79, "spin_orbit_coupling_included": true, "bare_ionisation_energy_eV": 5.75, "bare_electron_affinity_eV": 3.53}, "film": {"formula": "MoS2", "space_group": "P6_3/mmc", "lattice_lengths_A": [3.175, 3.175, 12.402], "face": "(0001)", "cells_in_the_ending": 1, "outer_planes_before_relaxing": "S, Mo at 1.6 Å", "on_the_relaxed_bare_face": "each element's outermost atom lies at a depth of 0.0 Å for S and 1.6 Å for Mo", "note": "The lattice lengths are the unstrained crystal's, and the bare levels the strained film's.", "hse06_gap_eV": 1.45, "r2scan_rvv10_gap_without_spin_orbit_coupling_eV": 1.01, "spin_orbit_coupling_included": true, "bare_ionisation_energy_eV": 5.62, "bare_electron_affinity_eV": 4.18}, "fit": "10 cells of MoS₂(0001) on 4 of GaP(110), with [1-100] along [001], in 83.5 Å² and 200 atoms; the film is strained by −1.2% and −3.2% in the plane and +1.7% along its normal", "values": {"valence_offset_eV": 0.19, "conduction_offset_eV": -0.57, "work_of_separation_J_per_m2": 0.27, "shortest_distance_across_A": 3.38, "interface_dipole_eV": 0.07, "alignment": "straddling (type I), with the lower conduction edge in MoS₂ and the higher valence edge in MoS₂"}, "standard_errors": {}, "definitions": {"valence_offset_eV": "The film's valence edge less the substrate's.", "conduction_offset_eV": "The film's conduction edge less the substrate's.", "work_of_separation_J_per_m2": "The energy to part the interface into two relaxed slabs, with the film still strained.", "shortest_distance_across_A": "The shortest distance between an atom of the substrate and one of the film.", "interface_dipole_eV": "How far joining raises the film's levels against the substrate's, from where a common vacuum level puts them."}, "search": ["the learned potential PET-MAD, with D3's dispersion, relaxed 32 placings, and has a work of separation of 0.29 J/m² for this one", "GaP ends, before relaxing and in one cell of its face, in GaP, GaP at 1.9 Å", "MoS₂ ends, before relaxing and in one cell of its face, in S, Mo at 1.6 Å"], "other_endings": [], "bonding": "shortest distance across 3.38 Å (S–P, the film's atom first); contacts within 1.17 times their covalent radii and 0.7 Å of both atoms' shortest: none", "structure": {"cell_A": [[0.0, 5.434, 0.0], [-15.371, 0.0, 0.0], [0.0, 0.0, 56.0]], "symbols": "Ga P Ga P Ga P Ga P Ga P Ga P Ga P Ga P Ga P Ga P Ga P Ga P Ga P Ga P Ga P Ga P Ga P Ga P Ga P Ga P Ga P Ga P Ga P Ga P Ga P Ga P Ga P Ga P Ga P Ga P Ga P Ga P Ga P Ga P Ga P Ga P Ga P Ga P Ga P Ga P S Mo S S Mo S S Mo S S Mo S S Mo S S Mo S S Mo S S Mo S S Mo S S Mo S S Mo S S Mo S S Mo S S Mo S S Mo S S Mo S S Mo S S Mo S S Mo S S Mo S S Mo S S Mo S S Mo S S Mo S S Mo S S Mo S S Mo S S Mo S S Mo S S Mo S S Mo S S Mo S S Mo S S Mo S S Mo S S Mo S S Mo S S Mo S S Mo S S Mo S", "substrate_atoms": 80, "positions_from_the_learned_potential_A": [[-9.61, 2.34, 7.31], [-11.53, 1.2, 6.71], [-11.53, 0.0, 8.76], [-9.61, 4.08, 8.85], [-9.61, 2.7, 10.78], [-11.53, 1.34, 10.74], [-11.53, 0.0, 12.68], [-9.61, 4.08, 12.68], [-9.61, 2.72, 14.6], [-11.53, 1.36, 14.6], [-11.53, 0.0, 16.52], [-9.61, 4.08, 16.52], [-9.61, 2.72, 18.44], [-11.53, 1.36, 18.44], [-11.53, 5.42, 20.34], [-9.61, 4.06, 20.37], [-9.61, 2.73, 22.34], [-11.53, 1.37, 22.27], [-11.52, 5.08, 23.83], [-9.6, 3.93, 24.38], [-5.77, 2.34, 7.31], [-7.69, 1.2, 6.71], [-7.69, 0.0, 8.76], [-5.77, 4.08, 8.85], [-5.76, 2.7, 10.78], [-7.69, 1.34, 10.74], [-7.69, 0.0, 12.68], [-5.76, 4.08, 12.68], [-5.76, 2.72, 14.6], [-7.69, 1.36, 14.6], [-7.69, 0.0, 16.52], [-5.76, 4.08, 16.52], [-5.76, 2.72, 18.44], [-7.69, 1.36, 18.44], [-7.69, 5.42, 20.34], [-5.77, 4.06, 20.37], [-5.77, 2.73, 22.34], [-7.69, 1.37, 22.27], [-7.68, 5.08, 23.81], [-5.77, 3.93, 24.39], [-1.93, 2.34, 7.31], [-3.85, 1.2, 6.71], [-3.84, 0.0, 8.76], [-1.92, 4.08, 8.85], [-1.92, 2.7, 10.78], [-3.84, 1.34, 10.74], [-3.84, 0.0, 12.68], [-1.92, 4.08, 12.68], [-1.92, 2.72, 14.6], [-3.84, 1.36, 14.6], [-3.84, 0.0, 16.52], [-1.92, 4.08, 16.52], [-1.92, 2.72, 18.44], [-3.84, 1.36, 18.44], [-3.84, 5.42, 20.34], [-1.92, 4.06, 20.37], [-1.92, 2.73, 22.34], [-3.85, 1.37, 22.27], [-3.85, 5.08, 23.81], [-1.93, 3.93, 24.38], [-13.46, 2.34, 7.31], [-0.01, 1.2, 6.71], [-0.0, 0.0, 8.76], [-13.45, 4.08, 8.85], [-13.45, 2.7, 10.78], [-0.0, 1.34, 10.74], [0.0, 0.0, 12.68], [-13.45, 4.08, 12.68], [-13.45, 2.72, 14.6], [0.0, 1.36, 14.6], [0.0, 0.0, 16.52], [-13.45, 4.08, 16.52], [-13.45, 2.72, 18.44], [0.0, 1.36, 18.44], [-15.37, 5.42, 20.34], [-13.45, 4.06, 20.37], [-13.45, 2.73, 22.34], [-0.0, 1.37, 22.27], [-0.01, 5.08, 23.83], [-13.45, 3.93, 24.37], [-4.25, 4.39, 49.29], [-2.72, 5.3, 47.71], [-4.25, 4.39, 46.14], [-2.7, 5.3, 43.09], [-4.24, 4.39, 41.52], [-2.71, 5.3, 39.94], [-4.25, 4.4, 36.79], [-2.71, 5.31, 35.21], [-4.25, 4.4, 33.64], [-2.71, 5.31, 30.6], [-4.24, 4.4, 29.02], [-2.71, 5.32, 27.45], [-7.33, 4.39, 49.29], [-5.79, 5.3, 47.71], [-7.33, 4.39, 46.14], [-5.78, 5.3, 43.09], [-7.32, 4.39, 41.52], [-5.78, 5.3, 39.94], [-7.32, 4.4, 36.79], [-5.79, 5.31, 35.21], [-7.32, 4.4, 33.64], [-5.78, 5.32, 30.59], [-7.32, 4.4, 29.02], [-5.78, 5.32, 27.45], [-5.79, 1.67, 49.29], [-4.25, 2.58, 47.71], [-5.79, 1.67, 46.14], [-4.24, 2.58, 43.09], [-5.78, 1.67, 41.52], [-4.24, 2.58, 39.94], [-5.79, 1.68, 36.79], [-4.25, 2.59, 35.21], [-5.79, 1.68, 33.64], [-4.25, 2.6, 30.6], [-5.78, 1.69, 29.02], [-4.23, 2.59, 27.44], [-10.4, 4.39, 49.29], [-8.86, 5.3, 47.71], [-10.4, 4.39, 46.14], [-8.85, 5.3, 43.09], [-10.39, 4.39, 41.52], [-8.85, 5.3, 39.94], [-10.4, 4.4, 36.79], [-8.86, 5.31, 35.21], [-10.4, 4.4, 33.64], [-8.85, 5.31, 30.6], [-10.39, 4.39, 29.02], [-8.85, 5.32, 27.45], [-8.86, 1.67, 49.29], [-7.33, 2.58, 47.71], [-8.86, 1.67, 46.14], [-7.32, 2.58, 43.09], [-8.85, 1.67, 41.52], [-7.32, 2.58, 39.94], [-8.86, 1.68, 36.79], [-7.32, 2.59, 35.21], [-8.86, 1.68, 33.64], [-7.32, 2.6, 30.6], [-8.86, 1.68, 29.02], [-7.32, 2.59, 27.44], [-13.47, 4.39, 49.29], [-11.94, 5.3, 47.71], [-13.47, 4.39, 46.14], [-11.93, 5.3, 43.09], [-13.46, 4.39, 41.52], [-11.93, 5.3, 39.94], [-13.47, 4.4, 36.79], [-11.93, 5.31, 35.21], [-13.47, 4.4, 33.64], [-11.93, 5.3, 30.61], [-13.47, 4.39, 29.03], [-11.93, 5.31, 27.45], [-11.94, 1.67, 49.29], [-10.4, 2.58, 47.71], [-11.94, 1.67, 46.14], [-10.39, 2.58, 43.09], [-11.93, 1.67, 41.52], [-10.39, 2.58, 39.94], [-11.93, 1.68, 36.79], [-10.4, 2.59, 35.21], [-11.93, 1.68, 33.64], [-10.39, 2.59, 30.61], [-11.93, 1.67, 29.04], [-10.41, 2.58, 27.46], [-1.18, 4.39, 49.29], [-15.01, 5.3, 47.71], [-1.18, 4.39, 46.14], [-15.0, 5.3, 43.09], [-1.17, 4.39, 41.52], [-15.0, 5.3, 39.94], [-1.17, 4.4, 36.79], [-15.01, 5.31, 35.21], [-1.17, 4.4, 33.64], [-15.01, 5.3, 30.61], [-1.17, 4.39, 29.02], [-15.0, 5.31, 27.45], [-15.01, 1.67, 49.29], [-13.47, 2.58, 47.71], [-15.01, 1.67, 46.14], [-13.46, 2.58, 43.09], [-15.0, 1.67, 41.52], [-13.46, 2.58, 39.94], [-15.01, 1.68, 36.79], [-13.47, 2.59, 35.21], [-15.01, 1.68, 33.64], [-13.47, 2.59, 30.62], [-15.0, 1.67, 29.04], [-13.47, 2.57, 27.47], [-2.71, 1.67, 49.29], [-1.18, 2.58, 47.71], [-2.72, 1.67, 46.14], [-1.17, 2.58, 43.09], [-2.71, 1.67, 41.52], [-1.17, 2.58, 39.94], [-2.71, 1.68, 36.79], [-1.17, 2.59, 35.21], [-2.71, 1.68, 33.64], [-1.17, 2.59, 30.61], [-2.71, 1.68, 29.03], [-1.15, 2.58, 27.46]], "relaxed_positions_A": [[-9.61, 2.34, 7.31], [-11.53, 1.2, 6.71], [-11.53, 0.0, 8.76], [-9.61, 4.08, 8.85], [-9.61, 2.7, 10.78], [-11.53, 1.34, 10.74], [-11.53, 0.0, 12.68], [-9.61, 4.08, 12.68], [-9.61, 2.72, 14.6], [-11.53, 1.36, 14.6], [-11.53, 0.0, 16.52], [-9.61, 4.08, 16.52], [-9.61, 2.72, 18.44], [-11.53, 1.36, 18.44], [-11.53, 5.42, 20.35], [-9.61, 4.06, 20.37], [-9.61, 2.73, 22.34], [-11.53, 1.37, 22.27], [-11.53, 5.07, 23.81], [-9.6, 3.93, 24.38], [-5.77, 2.34, 7.31], [-7.69, 1.2, 6.71], [-7.69, 0.0, 8.76], [-5.77, 4.08, 8.85], [-5.76, 2.7, 10.78], [-7.69, 1.34, 10.74], [-7.69, 0.0, 12.68], [-5.76, 4.08, 12.68], [-5.76, 2.72, 14.6], [-7.69, 1.36, 14.6], [-7.69, 0.0, 16.52], [-5.76, 4.08, 16.52], [-5.76, 2.72, 18.44], [-7.69, 1.36, 18.44], [-7.69, 5.42, 20.34], [-5.76, 4.06, 20.37], [-5.77, 2.73, 22.34], [-7.69, 1.37, 22.27], [-7.68, 5.07, 23.8], [-5.77, 3.92, 24.39], [-1.93, 2.34, 7.31], [-3.85, 1.2, 6.71], [-3.84, 0.0, 8.76], [-1.92, 4.08, 8.85], [-1.92, 2.7, 10.78], [-3.84, 1.34, 10.74], [-3.84, 0.0, 12.68], [-1.92, 4.08, 12.68], [-1.92, 2.72, 14.6], [-3.84, 1.36, 14.6], [-3.84, 0.0, 16.52], [-1.92, 4.08, 16.52], [-1.92, 2.72, 18.44], [-3.84, 1.36, 18.44], [-3.84, 5.42, 20.34], [-1.92, 4.06, 20.37], [-1.92, 2.73, 22.34], [-3.84, 1.37, 22.27], [-3.85, 5.07, 23.81], [-1.93, 3.93, 24.38], [-13.46, 2.34, 7.31], [-0.01, 1.2, 6.71], [-0.0, 0.0, 8.76], [-13.45, 4.08, 8.85], [-13.45, 2.7, 10.78], [-0.0, 1.34, 10.74], [0.0, 0.0, 12.68], [-13.45, 4.08, 12.68], [-13.45, 2.72, 14.6], [0.0, 1.36, 14.6], [0.0, 0.0, 16.52], [-13.45, 4.08, 16.52], [-13.45, 2.72, 18.44], [0.0, 1.36, 18.44], [-15.37, 5.42, 20.34], [-13.45, 4.06, 20.37], [-13.45, 2.73, 22.34], [-0.0, 1.37, 22.27], [-0.0, 5.07, 23.81], [-13.45, 3.93, 24.37], [-4.24, 4.39, 49.4], [-2.71, 5.3, 47.82], [-4.25, 4.39, 46.24], [-2.7, 5.31, 43.2], [-4.24, 4.39, 41.63], [-2.7, 5.31, 40.05], [-4.24, 4.4, 36.9], [-2.71, 5.31, 35.32], [-4.24, 4.4, 33.75], [-2.71, 5.3, 30.62], [-4.25, 4.4, 29.04], [-2.71, 5.32, 27.47], [-7.32, 4.39, 49.4], [-5.78, 5.3, 47.82], [-7.32, 4.39, 46.24], [-5.77, 5.31, 43.2], [-7.31, 4.39, 41.63], [-5.77, 5.31, 40.05], [-7.32, 4.4, 36.9], [-5.78, 5.31, 35.32], [-7.32, 4.4, 33.75], [-5.78, 5.31, 30.62], [-7.32, 4.4, 29.03], [-5.78, 5.32, 27.47], [-5.78, 1.68, 49.4], [-4.25, 2.59, 47.82], [-5.78, 1.68, 46.24], [-4.24, 2.59, 43.2], [-5.77, 1.68, 41.63], [-4.24, 2.59, 40.05], [-5.78, 1.68, 36.9], [-4.24, 2.6, 35.32], [-5.78, 1.68, 33.75], [-4.25, 2.6, 30.62], [-5.78, 1.69, 29.04], [-4.24, 2.59, 27.46], [-10.39, 4.39, 49.4], [-8.86, 5.3, 47.82], [-10.39, 4.39, 46.24], [-8.85, 5.31, 43.2], [-10.38, 4.39, 41.63], [-8.85, 5.31, 40.05], [-10.39, 4.4, 36.9], [-8.85, 5.31, 35.32], [-10.39, 4.4, 33.75], [-8.85, 5.31, 30.62], [-10.39, 4.39, 29.04], [-8.85, 5.32, 27.47], [-8.86, 1.68, 49.4], [-7.32, 2.59, 47.82], [-8.86, 1.68, 46.24], [-7.31, 2.59, 43.2], [-8.85, 1.68, 41.63], [-7.31, 2.59, 40.05], [-8.85, 1.68, 36.9], [-7.32, 2.6, 35.32], [-8.85, 1.68, 33.75], [-7.32, 2.6, 30.62], [-8.86, 1.68, 29.05], [-7.32, 2.59, 27.46], [-13.47, 4.39, 49.4], [-11.93, 5.3, 47.82], [-13.47, 4.39, 46.24], [-11.92, 5.31, 43.2], [-13.46, 4.39, 41.63], [-11.92, 5.31, 40.05], [-13.46, 4.4, 36.9], [-11.93, 5.31, 35.32], [-13.47, 4.4, 33.75], [-11.93, 5.29, 30.62], [-13.47, 4.38, 29.04], [-11.93, 5.31, 27.46], [-11.93, 1.68, 49.4], [-10.39, 2.59, 47.82], [-11.93, 1.68, 46.24], [-10.38, 2.59, 43.2], [-11.92, 1.68, 41.63], [-10.38, 2.59, 40.05], [-11.93, 1.68, 36.9], [-10.39, 2.6, 35.32], [-11.93, 1.68, 33.75], [-10.39, 2.59, 30.63], [-11.93, 1.67, 29.06], [-10.4, 2.58, 27.47], [-1.17, 4.39, 49.4], [-15.01, 5.3, 47.82], [-1.17, 4.39, 46.24], [-15.0, 5.31, 43.2], [-1.16, 4.39, 41.63], [-15.0, 5.31, 40.05], [-1.17, 4.4, 36.9], [-15.0, 5.31, 35.32], [-1.17, 4.4, 33.75], [-15.0, 5.29, 30.62], [-1.17, 4.39, 29.04], [-15.01, 5.31, 27.46], [-15.0, 1.68, 49.4], [-13.47, 2.59, 47.82], [-15.01, 1.68, 46.24], [-13.46, 2.59, 43.2], [-15.0, 1.68, 41.63], [-13.46, 2.59, 40.05], [-15.0, 1.68, 36.9], [-13.47, 2.6, 35.32], [-15.0, 1.68, 33.75], [-13.47, 2.59, 30.63], [-15.0, 1.67, 29.06], [-13.47, 2.57, 27.48], [-2.71, 1.68, 49.4], [-1.17, 2.59, 47.82], [-2.71, 1.68, 46.24], [-1.16, 2.59, 43.2], [-2.7, 1.68, 41.63], [-1.16, 2.59, 40.05], [-2.71, 1.68, 36.9], [-1.17, 2.6, 35.32], [-2.71, 1.68, 33.75], [-1.17, 2.59, 30.63], [-2.71, 1.68, 29.05], [-1.16, 2.58, 27.47]], "largest_force_eV_per_A": 0.063}, "run_times": ["structure search with the learned potential PET-MAD and D3 (200 atoms): 333 s on 16 vCPUs (AMD EPYC).", "r²SCAN+rVV10 potentials and edges of a bulk crystal in our DFT code, 2 runs (2 to 6 atoms): 3 to 5 s each on 16 vCPUs (AMD EPYC, Intel Xeon).", "HSE06 band edges of a bulk crystal in our DFT code, 2 runs (2 to 6 atoms): 6 to 8 s each on 16 vCPUs (AMD EPYC, Intel Xeon).", "r²SCAN+rVV10 relaxation of a slab in our DFT code, 3 runs (80 to 200 atoms): 41 to 974 s each on 16 vCPUs (AMD EPYC).", "r²SCAN+rVV10 single point of a slab in our DFT code, 3 runs (80 to 200 atoms): 32 to 220 s each on 16 vCPUs (AMD EPYC)."]}